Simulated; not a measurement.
{"formula": "Y2Ni6B", "space_group": "Fm-3m", "property": "plasma frequency and Fermi velocity", "method": {"name": "r²SCAN", "program": "The DFT code and BoltzTraP2 26.3.1", "known_error": "In our tests on 28 metals, its plasma frequencies missed the measured ones by 13% in the median and were mostly too high, most of all in the magnets Fe and FeSn, at 1.7 and 2.6 times the measured."}, "notes": ["BoltzTraP2 interpolated the bands from 165 irreducible k-points. The sums over the Fermi surface are at 300 K, without spin–orbit coupling. The plasma frequency is Drude's, unscreened. All electrons are taken to have one mean free path λ, which isn't calculated. Correlations that make electrons heavier are left out.", "These are the figures of the magnetic order that is given, and can change much with that order."], "caution": "The crystal's structure or ground state is in some doubt; see the notes after the results.", "values": {"plasma_frequency_eV": 1.68, "rms_fermi_velocity_1e5_m_per_s": 2.46, "resistivity_times_mean_free_path_1e-16_ohm_m2": 64.3, "spin_polarisation_of_current_percent": 49}, "structure": {"cell": {"a": 7.773}, "sites": [["Y", "8c", 0.25, 0.25, 0.25], ["Ni", "24e", 0.2606, 0, 0], ["B", "4a", 0, 0, 0]], "relaxed_in": "r²SCAN", "starting_structure": "a guess, made by putting other elements into a known structure and scaling its cell"}, "ground_state": {"method": "r²SCAN", "program": "dft", "energy_above_hull_meV_per_atom": 80, "magnetic_order": "ferromagnetic"}, "notes_on_the_results": {"notes": ["The mean plasma frequency is 1.45 eV for the majority spin and 0.85 eV for the minority spin, which add in squares. In these sums the two spins have 0.20 and 0.04 states per eV and atom, with root-mean-square velocities of 2.30 and 3.17 × 10⁵ m/s. With one relaxation time, the current's spin polarisation is 49%, in favour of the majority spin.", "The remaining notes are on the crystal's structure and ground state.", "DFT often gives a metal weak moments that the real one lacks, so this one's may not be real."]}, "run_times": {"this_property": ["r²SCAN single point with band energies (9 atoms, 9×9×9 k-mesh, bands at 35 k-points, spin-polarised): 19 s on 4 vCPUs (AMD EPYC).", "r²SCAN single point with band energies, 4 runs (9 atoms, 9×9×9 k-mesh, spin-polarised): from 7 s (bands at 72 k-points) to 29 s (bands at 320 k-points) on 16 vCPUs (AMD EPYC), summing to 64 s.", "BoltzTraP2, band interpolation and Boltzmann transport, 3 runs (9 atoms, 8 bands): from 10 s (35 irreducible k-points) to 11 s (165 irreducible k-points) on 4 vCPUs (AMD EPYC), summing to 31 s.", "Together these used 20 vCPU-minutes."]}}